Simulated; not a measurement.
{"series": "Diffusion of C along the Σ3 (111)[1-10] symmetric tilt boundary of metals", "what_changes": "the host", "about": "These values are gathered from the members' own records, and the series may have further members that aren't given here. A pair of members is compared in the methods that have both. The methods disagree on it if two put it in opposite orders, each by more than any stated margin, and it's otherwise too close to tell if one is within that margin. Signs are counted likewise. A percentage is null where the mean size is within the margin. Agreement between methods doesn't show that they're right.", "quantities": [{"quantity": "activation energy in the easiest direction, in eV", "methods_and_checks": [{"for": ["Co (fcc)"], "about": "Each activation energy counts from the lowest state in its own cell, so a boundary that binds the mover can have a higher one than the crystal and still carry more. H, B, C, N and O were made to travel only as interstitials. This sort missed its lab check, of activation energies in metals. Differences between guests in one metal were off by 0.41 eV, or 148% of their measured size. Differences between metals' self-diffusion were off by 0.50 eV, or 54% of their measured size. Most guests' measurements are of the triple product, which includes segregation, and were compared with the route's top over the guest in the perfect crystal. The median of three of our higher-energy boundaries stood for a polycrystal. Each was taken in its easiest direction, though a real polycrystal needs the harder ones too."}, {"for": ["Cu (fcc)", "Nb (bcc)", "Mo (bcc)", "Rh (fcc)", "Ta (bcc)", "W (bcc)", "Ir (fcc)"], "about": "r²SCAN forms and saddles in the DFT code, from a learned potential's search, with the other methods as single points on those structures, scaled to their own lattices. They're at 0 K, with one defect in a small periodic cell. Each activation energy counts from the lowest state in its own cell, so a boundary that binds the mover can have a higher one than the crystal and still carry more. H, B, C, N and O were made to travel only as interstitials. This sort missed its lab check, of activation energies in metals. Differences between guests in one metal were off by 0.41 eV, or 148% of their measured size. Differences between metals' self-diffusion were off by 0.50 eV, or 54% of their measured size. Most guests' measurements are of the triple product, which includes segregation, and were compared with the route's top over the guest in the perfect crystal. The median of three of our higher-energy boundaries stood for a polycrystal. Each was taken in its easiest direction, though a real polycrystal needs the harder ones too."}], "members": [{"member": "Co (fcc)"}, {"member": "Cu (fcc)", "r²SCAN": 0.97, "PBEsol": 1.01, "RPBE": 0.9}, {"member": "Nb (bcc)", "r²SCAN": 1.34, "PBEsol": 1.28, "RPBE": 1.27}, {"member": "Mo (bcc)", "r²SCAN": 1.93, "PBEsol": 2.07, "RPBE": 1.87}, {"member": "Rh (fcc)", "r²SCAN": 1.38, "PBEsol": 1.58, "RPBE": 1.34}, {"member": "Ta (bcc)", "r²SCAN": 2.33, "PBEsol": 2.31, "RPBE": 2.19}, {"member": "W (bcc)", "r²SCAN": 2.5, "PBEsol": 2.63, "RPBE": 2.39}, {"member": "Ir (fcc)", "r²SCAN": 1.2, "PBEsol": 1.41, "RPBE": 1.19}]}, {"quantity": "segregation energy of the lowest state, in eV (negative where it's bound)", "methods_and_checks": [{"for": ["Co (fcc)"], "about": "Each activation energy counts from the lowest state in its own cell, so a boundary that binds the mover can have a higher one than the crystal and still carry more. H, B, C, N and O were made to travel only as interstitials. This sort missed its lab check, of activation energies in metals. Differences between guests in one metal were off by 0.41 eV, or 148% of their measured size. Differences between metals' self-diffusion were off by 0.50 eV, or 54% of their measured size. Most guests' measurements are of the triple product, which includes segregation, and were compared with the route's top over the guest in the perfect crystal. The median of three of our higher-energy boundaries stood for a polycrystal. Each was taken in its easiest direction, though a real polycrystal needs the harder ones too."}, {"for": ["Cu (fcc)", "Nb (bcc)", "Mo (bcc)", "Rh (fcc)", "Ta (bcc)", "W (bcc)", "Ir (fcc)"], "about": "r²SCAN forms and saddles in the DFT code, from a learned potential's search, with the other methods as single points on those structures, scaled to their own lattices. They're at 0 K, with one defect in a small periodic cell. Each activation energy counts from the lowest state in its own cell, so a boundary that binds the mover can have a higher one than the crystal and still carry more. H, B, C, N and O were made to travel only as interstitials. This sort missed its lab check, of activation energies in metals. Differences between guests in one metal were off by 0.41 eV, or 148% of their measured size. Differences between metals' self-diffusion were off by 0.50 eV, or 54% of their measured size. Most guests' measurements are of the triple product, which includes segregation, and were compared with the route's top over the guest in the perfect crystal. The median of three of our higher-energy boundaries stood for a polycrystal. Each was taken in its easiest direction, though a real polycrystal needs the harder ones too."}], "members": [{"member": "Co (fcc)"}, {"member": "Cu (fcc)", "r²SCAN": -0.04, "PBEsol": -0.04, "RPBE": -0.03}, {"member": "Nb (bcc)", "r²SCAN": -0.52, "PBEsol": -0.56, "RPBE": -0.49}, {"member": "Mo (bcc)", "r²SCAN": -2.43, "PBEsol": -2.4, "RPBE": -2.22}, {"member": "Rh (fcc)", "r²SCAN": 0.0, "PBEsol": 0.0, "RPBE": 0.0}, {"member": "Ta (bcc)", "r²SCAN": -0.81, "PBEsol": -0.85, "RPBE": -0.76}, {"member": "W (bcc)", "r²SCAN": -3.19, "PBEsol": -3.12, "RPBE": -2.89}, {"member": "Ir (fcc)", "r²SCAN": 0.02, "PBEsol": 0.01, "RPBE": 0.01}]}, {"quantity": "activation energy in the easiest direction less the perfect crystal's, in eV", "methods_and_checks": [{"for": ["Co (fcc)"], "about": "Each activation energy counts from the lowest state in its own cell, so a boundary that binds the mover can have a higher one than the crystal and still carry more. H, B, C, N and O were made to travel only as interstitials. This sort missed its lab check, of activation energies in metals. Differences between guests in one metal were off by 0.41 eV, or 148% of their measured size. Differences between metals' self-diffusion were off by 0.50 eV, or 54% of their measured size. Most guests' measurements are of the triple product, which includes segregation, and were compared with the route's top over the guest in the perfect crystal. The median of three of our higher-energy boundaries stood for a polycrystal. Each was taken in its easiest direction, though a real polycrystal needs the harder ones too."}, {"for": ["Cu (fcc)", "Nb (bcc)", "Mo (bcc)", "Rh (fcc)", "Ta (bcc)", "W (bcc)", "Ir (fcc)"], "about": "r²SCAN forms and saddles in the DFT code, from a learned potential's search, with the other methods as single points on those structures, scaled to their own lattices. They're at 0 K, with one defect in a small periodic cell. Each activation energy counts from the lowest state in its own cell, so a boundary that binds the mover can have a higher one than the crystal and still carry more. H, B, C, N and O were made to travel only as interstitials. This sort missed its lab check, of activation energies in metals. Differences between guests in one metal were off by 0.41 eV, or 148% of their measured size. Differences between metals' self-diffusion were off by 0.50 eV, or 54% of their measured size. Most guests' measurements are of the triple product, which includes segregation, and were compared with the route's top over the guest in the perfect crystal. The median of three of our higher-energy boundaries stood for a polycrystal. Each was taken in its easiest direction, though a real polycrystal needs the harder ones too."}], "members": [{"member": "Co (fcc)"}, {"member": "Cu (fcc)", "RPBE": -0.16}, {"member": "Nb (bcc)", "r²SCAN": -0.05, "PBEsol": -0.16, "RPBE": -0.08}, {"member": "Mo (bcc)", "r²SCAN": 0.61, "PBEsol": 0.74, "RPBE": 0.63}, {"member": "Rh (fcc)", "PBEsol": -0.24, "RPBE": -0.2}, {"member": "Ta (bcc)", "r²SCAN": 0.75, "PBEsol": 0.7, "RPBE": 0.68}, {"member": "W (bcc)", "r²SCAN": 0.9, "PBEsol": 1.07, "RPBE": 0.91}, {"member": "Ir (fcc)", "r²SCAN": -0.34, "PBEsol": -0.32, "RPBE": -0.3}]}, {"quantity": "activation energy of that mover's dilute flux in the easiest direction less the perfect crystal's, in eV (with the segregation energy counted)", "methods_and_checks": [{"for": ["Co (fcc)"], "about": "Each activation energy counts from the lowest state in its own cell, so a boundary that binds the mover can have a higher one than the crystal and still carry more. H, B, C, N and O were made to travel only as interstitials. This sort missed its lab check, of activation energies in metals. Differences between guests in one metal were off by 0.41 eV, or 148% of their measured size. Differences between metals' self-diffusion were off by 0.50 eV, or 54% of their measured size. Most guests' measurements are of the triple product, which includes segregation, and were compared with the route's top over the guest in the perfect crystal. The median of three of our higher-energy boundaries stood for a polycrystal. Each was taken in its easiest direction, though a real polycrystal needs the harder ones too."}, {"for": ["Cu (fcc)", "Nb (bcc)", "Mo (bcc)", "Rh (fcc)", "Ta (bcc)", "W (bcc)", "Ir (fcc)"], "about": "r²SCAN forms and saddles in the DFT code, from a learned potential's search, with the other methods as single points on those structures, scaled to their own lattices. They're at 0 K, with one defect in a small periodic cell. Each activation energy counts from the lowest state in its own cell, so a boundary that binds the mover can have a higher one than the crystal and still carry more. H, B, C, N and O were made to travel only as interstitials. This sort missed its lab check, of activation energies in metals. Differences between guests in one metal were off by 0.41 eV, or 148% of their measured size. Differences between metals' self-diffusion were off by 0.50 eV, or 54% of their measured size. Most guests' measurements are of the triple product, which includes segregation, and were compared with the route's top over the guest in the perfect crystal. The median of three of our higher-energy boundaries stood for a polycrystal. Each was taken in its easiest direction, though a real polycrystal needs the harder ones too."}], "members": [{"member": "Co (fcc)"}, {"member": "Cu (fcc)"}, {"member": "Nb (bcc)", "r²SCAN": -0.58, "PBEsol": -0.72, "RPBE": -0.56}, {"member": "Mo (bcc)", "r²SCAN": -1.82, "PBEsol": -1.67, "RPBE": -1.59}, {"member": "Rh (fcc)", "PBEsol": -0.24, "RPBE": -0.2}, {"member": "Ta (bcc)", "r²SCAN": -0.06, "PBEsol": -0.15, "RPBE": -0.08}, {"member": "W (bcc)", "r²SCAN": -2.29, "PBEsol": -2.04, "RPBE": -1.98}, {"member": "Ir (fcc)", "r²SCAN": -0.32, "PBEsol": -0.31, "RPBE": -0.29}]}]}